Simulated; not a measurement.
{"property": "energy of slip along a plane", "host": "TiB2", "host_structure": "AlB2-type", "slip": "slip by 1/3[2 -1 -1 0] on (0 1 -1 1)", "series": ["The slip by 1/3[2 -1 -1 0] on (0 1 -1 1) in AlB2-type crystals", "Slip in AlB2-type TiB2"], "definition": "It's the generalised stacking-fault energy: the excess over the perfect crystal, for each unit of area, as the crystal above a plane slips on that below. Its highest value is the unstable fault energy, and isn't a dislocation's Peierls barrier. On the straight path the atoms and the cell relax only along the normal. Its second half mirrors its first. On the free path they also relax sideways, at right angles to the vector. No atom relaxes along the vector, and the plane keeps its smallest cell, so a lower route may exist. This slip was chosen for its wide gap and short vector, and needn't be one that the crystal uses. Where the plane has unlike gaps between its layers of atoms, the curve is for one of them, which the structure shows.", "method": "r²SCAN, with plane waves and PAW, in a leaning periodic cell of 33 atoms with no vacuum, and one slip plane in its 22 Å. The learned potential PET-MAD mapped 121 shifts, up to 1.1 Å to either side of the straight path, in each of 2 gaps between atomic planes, and chose the gap. Its lowest route gave the free path's starts. The plane waves faded out smoothly about a cutoff of 360 eV, with Gaussian smearing of 0.2 eV, and energies are taken to zero width. It was relaxed on 11×8×1 (generalised) k-points, and its energy is on 19×13×2 (generalised). The DFT code's search for lower electronic states ran on each final structure, on the coarser mesh, and included magnetic ones. PBEsol, RPBE and LDA repeated the highest points as single points on r²SCAN's structures, at 330, 330 and 330 eV. The structures were scaled by 0.995 for PBEsol, 1.008 for RPBE and 0.987 for LDA, which brings the pure host to that functional's own volume. There is no spin–orbit coupling, and no vibration or temperature. Neighbours are listed out to 2.13 Å, or to 1.22 times the nearest one's distance if that is more.", "known_errors": "The energy of slip hasn't been checked against measurements. Cells half as long again moved six curves' tops by 0.3% on average. A search on a wider grid, with about four times the points, found no lower unbroken path for any of 20 curves drawn at random.", "geometry_r2SCAN": {"vector_in_the_printed_cells_ang": [-3.025, 0.0, 0.0], "its_length_ang": 3.025, "gap_between_the_atomic_planes_ang": 1.355}, "straight_path": {"highest_energy_mJ_per_m2": {"r2SCAN": 4757, "PBEsol": 4951, "RPBE": 4437, "LDA": 5151}, "agreement": "The methods agree on the sign. They span 714, or 15% of their mean size.", "its_share_of_the_vector": 0.5, "steepest_slope_r2SCAN_GPa": 52.7, "curve_r2SCAN": {"share_of_the_vector": [0.1, 0.2, 0.3, 0.4, 0.5], "energy_mJ_per_m2": [631, 2087, 3590, 4558, 4757], "restoring_stress_GPa": [38.93, 52.69, 43.54, 16.95, 0.0], "expansion_along_the_normal_ang": [0.03, 0.12, 0.24, 0.41, 0.51], "shortest_distance_across_the_plane_ang": ["B–B 1.80", "B–B 1.97", "Ti–B 2.23", "B–Ti 2.32", "B–Ti 2.36"]}, "at_the_highest_point_r2SCAN": {"on_the_coarser_mesh_mJ_per_m2": 4713, "nearest_inequivalent_atoms": [{"element": "B", "height_ang": -3.63, "neighbours_ang": "2 B at 1.743, 1 B at 1.757", "bader_charge_e": -0.78}, {"element": "Ti", "height_ang": -3.31, "neighbours_ang": "1 B at 2.265, 1 B at 2.369, 8 B at 2.375, 2 B at 2.385", "bader_charge_e": 1.55}, {"element": "B", "height_ang": -2.96, "neighbours_ang": "2 B at 1.743, 1 B at 1.750", "bader_charge_e": -0.76}, {"element": "B", "height_ang": -1.6, "neighbours_ang": "2 B at 1.702, 1 B at 1.750", "bader_charge_e": -0.58}, {"element": "Ti", "height_ang": -1.21, "neighbours_ang": "4 B at 2.358, 3 B at 2.384, 2 B at 2.416, 1 B at 2.423", "bader_charge_e": 1.52}, {"element": "B", "height_ang": -1.05, "neighbours_ang": "2 B at 1.702", "bader_charge_e": -0.93}], "cell_ang": [[3.025, 0.0, 0.0], [1.512, 4.153, 0.0], [0.0, -1.567, 22.866]], "atoms_ang": ["B 1.512 0.699 0.570", "Ti 3.025 2.500 0.907", "B 3.025 0.148 1.245", "B 1.512 3.199 2.603", "Ti 1.512 0.848 2.939", "B 3.025 2.649 3.277", "B 3.025 1.547 4.639", "Ti 1.512 3.348 4.967", "B 1.512 0.996 5.311", "B 1.512 -0.106 6.680", "Ti 3.025 1.695 7.003", "B 1.512 3.496 7.349", "B 1.512 2.395 8.709", "Ti 1.512 0.043 9.099", "B 3.025 1.844 9.263", "B 1.512 0.742 11.354", "Ti 3.025 2.543 11.518", "B 3.025 0.191 11.908", "B 0.000 -0.910 13.268", "Ti 1.512 0.890 13.614", "B 3.025 2.691 13.937", "B 3.025 1.590 15.306", "Ti 3.025 -0.762 15.650", "B 1.512 1.039 15.979", "B 1.512 -0.063 17.340", "Ti 3.025 1.738 17.678", "B 3.025 -0.614 18.014", "B 1.512 2.437 19.372", "Ti 1.512 0.086 19.710", "B 3.025 1.887 20.047", "B 3.025 0.785 21.404", "Ti 1.512 2.586 21.742", "B 1.512 0.234 22.079"]}}, "free_path": "It leapt 1.0 Å sideways between two points, past a ridge that wasn't calculated, so it gives no barrier.", "perfect_crystal_r2SCAN": {"space_group": "P6/mmm (191)", "unstrained_cell_to_which_the_indices_refer": {"a_ang": 3.025, "b_ang": 3.025, "c_ang": 3.222, "alpha": 90.0, "beta": 90.0, "gamma": 120.0}, "bulk_modulus_at_fixed_shape_and_sites_GPa": 263, "atoms": [{"element": "B", "neighbours_ang": "3 B at 1.746", "bader_charge_e": -0.77}, {"element": "Ti", "neighbours_ang": "12 B at 2.376", "bader_charge_e": 1.54}]}, "run_times": ["r²SCAN relaxation of the perfect crystal, in the DFT code (3 atoms): 19 s on 8 vCPUs (AMD EPYC).", "a search of paths of slip on the learned potential PET-MAD (18 atoms): 60 s on 16 vCPUs (AMD EPYC).", "r²SCAN single points of the perfect crystal, in the DFT code (33 atoms): 288 s on 8 vCPUs (AMD EPYC 9755).", "r²SCAN relaxations and single points along a slip, in the DFT code, 16 runs (33 atoms): 99 to 764 s each on 16 vCPUs (AMD EPYC, AMD EPYC 9755, Intel Xeon).", "PBEsol search for the perfect crystal's volume, in the DFT code (3 atoms): 17 s on 8 vCPUs (Intel Xeon).", "PBEsol single points on r²SCAN's structures, in the DFT code (33 atoms): 125 s on 16 vCPUs (AMD EPYC).", "RPBE search for the perfect crystal's volume, in the DFT code (3 atoms): 18 s on 8 vCPUs (Intel Xeon).", "RPBE single points on r²SCAN's structures, in the DFT code (33 atoms): 121 s on 16 vCPUs (AMD EPYC).", "LDA search for the perfect crystal's volume, in the DFT code (3 atoms): 17 s on 8 vCPUs (Intel Xeon).", "LDA single points on r²SCAN's structures, in the DFT code (33 atoms): 120 s on 16 vCPUs (AMD EPYC)."]}